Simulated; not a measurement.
{"subject": "Diffusion of Cu in place of Si, with one Si vacancy, along the Σ11 (113)[1-10] symmetric tilt boundary of CoSi2 (fluorite)", "series": ["Vacancies, alone or with a guest, diffusing along the Σ11 (113)[1-10] symmetric tilt boundary of CoSi2 (fluorite), in which the moving element changes", "Diffusion of Cu in place of Si, with one Si vacancy, along grain boundaries of CoSi2 (fluorite), in which the boundary changes"], "method": "Plane-wave PAW r²SCAN, at a cutoff of 510 eV, with no spin–orbit coupling, zero-point energy, tunnelling or entropy. The periodic cell has 180 sites and one defect, 8.4 Å from its images. Its size is fixed, as are the atoms at its second boundary, 12.1 Å away. The perfect crystal's cell has 96 sites, and meshes that are about as dense. A learned potential proposed the defect's forms and the hops between them, some of several atoms at once, within about 4.5 Å of the boundary. An optimiser of ours then relaxed on r²SCAN's forces the forms that might be lowest, and the forms and saddles of the lowest routes, aiming at 0.03 eV/Å, on 4 k-points and with a Gaussian smearing of 0.25 eV. Those runs had no spin. It passed by those of the host's hops that the potential, corrected by the case's DFT results, put about 0.3 eV or more under their route's top. Hops in which atoms pass from site to site in a ring round the cell, or that take an antisite about half its width from the rest of the defect, were left out. Each relaxed hop was traced from end to end, in steps that move no atom by more than about 1 Å, so a short one may have no points but its ends and its top. No frequencies were calculated. Each energy is a single point on 25 k-points, with a search for lower electronic states, extrapolated from a smearing of 0.15 eV. There the program solves a few k-points and interpolates to the rest, and the search's trials take a coarser mesh. The other methods are such single points on r²SCAN's deciding structures, on 25 k-points, scaled to their own volume of CoSi2: PBEsol (390 eV, lengths × 0.9993) and RPBE (390 eV, lengths × 1.0144). Lengths, charges and moments are r²SCAN's. A route is a chain of hops that carries Cu on without end, at least partly along the named direction, and its migration barrier is its highest point over that defect's lowest form. A guest and its vacancy or extra atom travel together, within about half the cell's width, so routes on which they part are left out. The perfect crystal's search was also given the hops of a route that a separate search of ours had found. Of the host's atoms only Si was sent from site to site, so forms and routes with antisites weren't sought, though any that turned up count. They could raise or lower the barrier. Each migration barrier counts from the lowest state in its own cell, so where the boundary binds the mover it can have a higher one than the crystal and still carry more.", "known_errors": "In random cases without a gap, a second search, twice as hard and on another potential, changed the easiest direction's value by 0.03 eV on average (2% of the mean value), and by over 0.1 eV in 4 of 32, and the other direction's by 0.02 eV on average (1% of the mean value), and by over 0.1 eV in 3 of 32. In tests, mostly of metals' grain boundaries, a new search in a cell of about twice the area changed the easiest direction's value by 0.15 eV on average (8% of the mean value), and by over 0.1 eV in 7 of 12, and the other direction's by 0.13 eV on average (6% of the mean value), and by over 0.1 eV in 3 of 11. One ordered boundary or interface at 0 K isn't a real one, which is more disordered and has many routes. ", "lab_check": "Too few measurements could be compared to pass or fail our migration barriers in conducting compounds. The mean error of r²SCAN was 1.56 eV for 3 loosely measured activation energies of guests in films of TiN (205% of their size, with all of ours too high). Such measurements disagree widely, and a film may have open gaps between its grains.", "clean_boundary": {"method": "r²SCAN", "crystal": "fluorite", "sigma": 11, "disorientation_deg": 50.48, "energy_J_m2": 1.024, "excess_volume_A": 0.06, "roomiest_hole_radius_A": 2.29, "roomiest_hole_radius_in_the_bulk_A": 2.3, "repeat_in_coincidence_cells": 2, "found_by": "A search of 2,272 trials on interatomic potentials, ranked by the learned PET-MAD, varied the grains' slide, the boundary's number of atoms and its repeat, at the crystal's composition. r²SCAN relaxed the lowest candidates, and this is the lowest of those that ended soundly, or the simplest that ties with it."}, "doubts": ["At the boundary a lone Si vacancy's lowest form has antisites in r²SCAN. Those weren't sought systematically beside the guest, so the pair may be only metastable, and its values don't compare with that vacancy's.", "Some of these results are doubtful; see the notes after them."], "in_the_perfect_crystal": [{"defect": "Cu in place of Si, with one Si vacancy", "searched": {"PET-MAD": {"starts": 109, "forms": 21, "paths": 71}, "r²SCAN": {"forms": 10, "paths": 5, "further_tops_looked_at": 3}}, "forms": [{"form": "A", "Cu": {"neighbours_A": {"Co": [2.33, 2.33, 2.34, 2.36], "Si": [2.58, 2.65, 2.65, 2.69, 2.71, 2.72]}, "next_atom_beyond_those_A": 3.71, "Voronoi_volume_A3": 13.8, "from_the_nearest_Si_site_A": 0.06, "Bader_charge_e": 0.08}, "emptiest_Si_site_before_it_was_emptied": {"neighbours_A": {"Co": [2.3, 2.3, 2.3, 2.3], "Si": [2.66, 2.66, 2.66, 2.66, 2.66, 2.66]}, "next_atom_beyond_those_A": 3.76, "Voronoi_volume_A3": 13.5}, "nearest_atom_to_that_site_now_A": 2.1, "Cu_to_that_A": 3.71, "over_the_lowest_form_eV": {"r²SCAN": 0.0}}, {"form": "B", "Cu": {"neighbours_A": {"Co": [2.31, 2.31, 2.33, 2.33], "Si": [2.66, 2.66, 2.66, 2.67, 2.68]}, "next_atom_beyond_those_A": 3.72, "Voronoi_volume_A3": 14.5, "from_the_nearest_Si_site_A": 0.01, "Bader_charge_e": 0.05}, "emptiest_Si_site_before_it_was_emptied": {"neighbours_A": {"Co": [2.3, 2.3, 2.3, 2.3], "Si": [2.66, 2.66, 2.66, 2.66, 2.66, 2.66]}, "next_atom_beyond_those_A": 3.76, "Voronoi_volume_A3": 13.5}, "nearest_atom_to_that_site_now_A": 2.15, "Cu_to_that_A": 2.65, "over_the_lowest_form_eV": {"r²SCAN": 0.06}}, {"form": "C", "Cu": {"neighbours_A": {"Co": [2.41, 2.41, 2.41, 2.5], "Si": [2.47, 2.47, 2.47, 2.82, 2.83, 2.83]}, "next_atom_beyond_those_A": 3.57, "Voronoi_volume_A3": 14.0, "from_the_nearest_Si_site_A": 0.29, "Bader_charge_e": 0.04}, "emptiest_Si_site_before_it_was_emptied": {"neighbours_A": {"Co": [2.3, 2.3, 2.3, 2.3], "Si": [2.66, 2.66, 2.66, 2.66, 2.66, 2.66]}, "next_atom_beyond_those_A": 3.76, "Voronoi_volume_A3": 13.5}, "nearest_atom_to_that_site_now_A": 1.81, "Cu_to_that_A": 4.31, "over_the_lowest_form_eV": {"r²SCAN": 0.06}}, {"form": "D", "Cu": {"neighbours_A": {"Si": [2.37, 2.37, 2.39, 2.39, 2.58, 2.69], "Co": [2.65]}, "next_atom_beyond_those_A": 3.24, "Voronoi_volume_A3": 16.1, "from_the_nearest_Si_site_A": 2.0, "Bader_charge_e": -0.24}, "antisites": ["Cu on Co, 2.3 Å from the empty site"], "atoms_between_sites": ["Co"], "element_of_the_empty_site": "Si", "emptiest_Si_site_before_it_was_emptied": {"neighbours_A": {"Co": [2.3, 2.3, 2.3, 2.3], "Si": [2.66, 2.66, 2.66, 2.66, 2.66, 2.66]}, "next_atom_beyond_those_A": 3.76, "Voronoi_volume_A3": 13.5}, "nearest_atom_to_that_site_now_A": 2.03, "Cu_to_that_A": 2.03, "host_atoms_well_off_their_sites": 1, "over_the_lowest_form_eV": {"r²SCAN": 0.14}}], "main_hops": [{"hop": 1, "between_forms": ["B", "D"], "atoms_that_move_A": [["Co", 2.51], ["Cu", 2.0]], "Cu_at_the_top": {"neighbours_A": {"Si": [2.4, 2.4], "Co": [2.44, 2.51, 2.51, 2.53]}, "next_atom_beyond_those_A": 3.06, "Voronoi_volume_A3": 15.8, "Bader_charge_e": -0.03, "moment_muB": -0.0}, "top_over_its_two_ends_eV": {"r²SCAN": [1.28, 1.2]}, "top_over_the_lowest_form_eV": {"r²SCAN": 1.34}}], "lowest_route_in_any_direction": {"hops_in_a_repeat": 10, "repeat_A": 3.76, "highest_hop": 1, "migration_barrier_eV": {"r²SCAN": 1.34, "PBEsol": 1.32, "RPBE": 1.16}}}], "at_the_boundary": [{"defect": "Cu in place of Si, with one Si vacancy", "searched": {"PET-MAD": {"starts": 700, "forms": 362, "paths": 711}, "r²SCAN": {"forms": 42, "paths": 39, "further_tops_looked_at": 13}}, "forms": [{"form": "A", "Cu": {"height_A": 0.11, "neighbours_A": {"Si": [2.41, 2.42, 2.66, 2.76, 2.89, 2.91], "Co": [2.5, 2.65, 2.73, 2.74, 2.78, 2.78]}, "next_atom_beyond_those_A": 3.46, "Voronoi_volume_A3": 14.4, "from_the_nearest_Si_site_A": 1.03}, "emptiest_Si_site_before_it_was_emptied": {"height_A": 1.13, "neighbours_A": {"Co": [2.19, 2.2, 2.4], "Si": [2.27, 2.49, 2.51, 2.54, 2.72, 2.73]}, "next_atom_beyond_those_A": 3.45, "Voronoi_volume_A3": 12.7}, "nearest_atom_to_that_site_now_A": 1.26, "Cu_to_that_A": 1.26, "over_the_lowest_form_eV": {"r²SCAN": 0.0}}, {"form": "B", "Cu": {"height_A": 1.5, "neighbours_A": {"Si": [2.38, 2.45, 2.59, 2.75, 2.78, 2.9], "Co": [2.42, 2.44, 2.45, 2.5, 2.6]}, "next_atom_beyond_those_A": 3.49, "Voronoi_volume_A3": 12.9, "from_the_nearest_Si_site_A": 0.11}, "emptiest_Si_site_before_it_was_emptied": {"height_A": 1.1, "neighbours_A": {"Co": [2.2, 2.21, 2.42], "Si": [2.24, 2.5, 2.52, 2.57, 2.84, 2.85]}, "next_atom_beyond_those_A": 3.49, "Voronoi_volume_A3": 13.2}, "nearest_atom_to_that_site_now_A": 1.89, "Cu_to_that_A": 3.47, "over_the_lowest_form_eV": {"r²SCAN": 1.03}}, {"form": "C", "Cu": {"height_A": 0.02, "neighbours_A": {"Co": [2.41, 2.43, 2.52, 2.54], "Si": [2.42, 2.47, 2.61, 2.8, 2.88]}, "next_atom_beyond_those_A": 3.53, "Voronoi_volume_A3": 15.5, "from_the_nearest_Si_site_A": 0.26}, "emptiest_Si_site_before_it_was_emptied": {"height_A": 1.13, "neighbours_A": {"Co": [2.21, 2.22, 2.53], "Si": [2.24, 2.51, 2.53, 2.62, 2.77, 2.78]}, "next_atom_beyond_those_A": 3.57, "Voronoi_volume_A3": 13.5}, "nearest_atom_to_that_site_now_A": 1.84, "Cu_to_that_A": 2.63, "over_the_lowest_form_eV": {"r²SCAN": 1.2}}, {"form": "D", "Cu": {"height_A": 1.59, "neighbours_A": {"Si": [2.46, 2.47, 2.5, 2.61, 2.63, 2.98, 3.11], "Co": [2.75, 2.76, 2.87, 3.2]}, "next_atom_beyond_those_A": 3.55, "Voronoi_volume_A3": 15.8, "from_the_nearest_Si_site_A": 1.03}, "emptiest_Si_site_before_it_was_emptied": {"height_A": 1.59, "neighbours_A": {"Co": [2.27, 2.29, 2.33, 2.43, 2.52], "Si": [2.46, 2.53, 2.68, 2.72, 2.78]}, "next_atom_beyond_those_A": 3.09, "Voronoi_volume_A3": 12.6}, "nearest_atom_to_that_site_now_A": 1.65, "Cu_to_that_A": 1.65, "host_atoms_well_off_their_sites": 1, "over_the_lowest_form_eV": {"r²SCAN": 1.52}}, {"form": "E", "Cu": {"height_A": 1.13, "neighbours_A": {"Si": [2.21, 2.4, 2.43, 2.52, 2.69, 2.71], "Co": [2.35, 2.36, 2.63]}, "next_atom_beyond_those_A": 3.55, "Voronoi_volume_A3": 13.1, "from_the_nearest_Si_site_A": 0.02}, "emptiest_Si_site_before_it_was_emptied": {"height_A": 2.4, "neighbours_A": {"Co": [2.23, 2.31, 2.32, 2.34, 2.55], "Si": [2.54, 2.67, 2.67, 2.68, 2.81, 2.82]}, "next_atom_beyond_those_A": 3.57, "Voronoi_volume_A3": 13.0}, "nearest_atom_to_that_site_now_A": 2.14, "Cu_to_that_A": 3.63, "over_the_lowest_form_eV": {"r²SCAN": 1.64}}, {"form": "F", "Cu": {"height_A": 1.18, "neighbours_A": {"Si": [2.23, 2.36, 2.45, 2.47, 2.77], "Co": [2.33, 2.39, 2.56]}, "next_atom_beyond_those_A": 3.37, "Voronoi_volume_A3": 14.3, "from_the_nearest_Si_site_A": 0.16, "moment_muB": -0.0}, "emptiest_Si_site_before_it_was_emptied": {"height_A": 0.04, "neighbours_A": {"Co": [2.28, 2.31, 2.34, 2.4], "Si": [2.57, 2.71, 2.73, 2.78, 2.81, 2.84]}, "next_atom_beyond_those_A": 3.5, "Voronoi_volume_A3": 14.8}, "nearest_atom_to_that_site_now_A": 2.37, "Cu_to_that_A": 2.9, "over_the_lowest_form_eV": {"r²SCAN": 1.73}}], "main_hops": [{"hop": 1, "between_forms": ["one that isn't listed", "one that isn't listed"], "atoms_that_move_A": [["Si", 2.14]], "Si_at_the_top": {"height_A": 1.54, "neighbours_A": {"Co": [2.19, 2.27]}, "next_atom_beyond_those_A": 2.51, "Voronoi_volume_A3": 15.4}, "top_over_the_lowest_form_eV": {"r²SCAN": 1.97}}, {"hop": 2, "between_forms": ["F", "C"], "atoms_that_move_A": [["Cu", 2.76]], "Cu_at_the_top": {"height_A": 0.88, "neighbours_A": {"Si": [2.2, 2.42, 2.47], "Co": [2.31, 2.45]}, "next_atom_beyond_those_A": 2.83, "Voronoi_volume_A3": 16.6, "moment_muB": -0.0}, "top_over_its_two_ends_eV": {"r²SCAN": [0.32, 0.84]}, "top_over_the_lowest_form_eV": {"r²SCAN": 2.04}}, {"hop": 3, "between_forms": ["D", "B"], "atoms_that_move_A": [["Co", 2.5], ["Cu", 1.6], ["Si", 1.53]], "Cu_at_the_top": {"height_A": 1.63, "neighbours_A": {"Si": [2.31, 2.5, 2.6, 2.9], "Co": [2.51, 2.56, 2.79, 2.84, 2.85]}, "next_atom_beyond_those_A": 3.11, "Voronoi_volume_A3": 15.2}, "top_over_its_two_ends_eV": {"r²SCAN": [0.55, 1.05]}, "top_over_the_lowest_form_eV": {"r²SCAN": 2.08}}, {"hop": 4, "between_forms": ["E", "F"], "atoms_that_move_A": [["Si", 2.59]], "Si_at_the_top": {"height_A": 0.99, "neighbours_A": {"Co": [2.15, 2.18, 2.35], "Cu": [2.48], "Si": [2.66]}, "next_atom_beyond_those_A": 3.01, "Voronoi_volume_A3": 16.3, "moment_muB": -0.01}, "top_over_its_two_ends_eV": {"r²SCAN": [0.79, 0.71]}, "top_over_the_lowest_form_eV": {"r²SCAN": 2.44}}, {"hop": 5, "between_forms": ["one that isn't listed", "one that isn't listed"], "atoms_that_move_A": [["Si", 2.59]], "Si_at_the_top": {"height_A": 0.66, "neighbours_A": {"Co": [2.15, 2.18, 2.32]}, "next_atom_beyond_those_A": 2.68, "Voronoi_volume_A3": 16.8, "moment_muB": -0.01}, "top_over_the_lowest_form_eV": {"r²SCAN": 2.46}}], "lowest_route_along_[1-10]": {"hops_in_a_repeat": 26, "repeat_A": {"[1-10]": 7.52, "[33-2]": 0.0}, "highest_hop": 3, "migration_barrier_eV": {"r²SCAN": 2.08, "PBEsol": 1.9, "RPBE": 1.75}}, "lowest_route_along_[33-2]": {"hops_in_a_repeat": 17, "repeat_A": {"[1-10]": 5.64, "[33-2]": 6.23}, "highest_hop": 5, "migration_barrier_eV": {"r²SCAN": 2.46, "PBEsol": 2.47, "RPBE": 2.18}}}], "result": {"in the perfect crystal": {"migration_barrier_eV": {"r²SCAN": 1.34, "PBEsol": 1.32, "RPBE": 1.16}}, "along [1-10]": {"migration_barrier_eV": {"r²SCAN": 2.08, "PBEsol": 1.9, "RPBE": 1.75}}, "along [33-2]": {"migration_barrier_eV": {"r²SCAN": 2.46, "PBEsol": 2.47, "RPBE": 2.18}}, "segregation_energy_eV_negative_if_bound": {"r²SCAN": -3.02, "PBEsol": -3.01, "RPBE": -2.63}, "easiest_top_over_the_lowest_state_in_the_perfect_crystal_eV": {"r²SCAN": -0.95, "PBEsol": -1.1, "RPBE": -0.89}, "easiest_direction_less_the_perfect_crystal_eV": {"r²SCAN": 0.74, "PBEsol": 0.58, "RPBE": 0.58}, "agreement": "The methods agree on the sign. In r²SCAN, PBEsol and RPBE the migration barrier is higher along the boundary. They span 0.16 eV, or 22% of the largest.", "with_the_segregation_energy_counted": {"about": "That difference plus the segregation energy is the change in the activation energy of the flux that this defect carries, while it's dilute and in equilibrium with the perfect crystal. A strongly bound one soon fills its sites, and then gains less. Another defect may carry more.", "easiest_direction_less_the_perfect_crystal_eV": {"r²SCAN": -2.29, "PBEsol": -2.43, "RPBE": -2.05}, "agreement": "The methods agree on the sign. In r²SCAN, PBEsol and RPBE that flux has a lower activation energy along the boundary. They span 0.38 eV, or 16% of the largest."}, "log10_rates": {"about": "The common logarithm of (kT/h) exp(−E/kT), per second, with that migration barrier as E. The prefactor is assumed, and entropies and correlation are left out, so it may be off by a few powers of ten. It's for a defect that is already there.", "at_100_C": {"easiest direction": {"r²SCAN": -15.2, "PBEsol": -12.8, "RPBE": -10.7, "spread": 4.5}, "perfect crystal": {"r²SCAN": -5.2, "PBEsol": -4.9, "RPBE": -2.8, "spread": 2.4}}, "at_400_C": {"easiest direction": {"r²SCAN": -2.4, "PBEsol": -1.1, "RPBE": 0.0, "spread": 2.4}, "perfect crystal": {"r²SCAN": 3.1, "PBEsol": 3.3, "RPBE": 4.5, "spread": 1.4}}}}, "structures": {"of": "Cu in place of Si, with one Si vacancy, at the boundary, relaxed in r²SCAN", "cell_A": [[9.3966, 6.233, 0.0], [-5.638, 6.233, 0.0], [0.0, 0.0, 24.167]], "boundary_at_z_A": 12.08, "symbols": "Co Co Co Co Co Co Si Si Si Si Si Si Si Si Si Si Si Si Si Si Si Si Si Si Si Si Co Co Co Co Co Co Co Co Co Co Co Co Co Co Co Co Co Co Co Co Co Co Co Co Co Co Co Co Co Co Co Co Co Co Co Co Co Co Co Co Co Co Co Co Co Co Co Co Co Co Co Co Co Co Si Si Si Si Si Si Si Si Si Si Si Si Si Si Si Si Si Si Si Si Si Si Si Si Si Si Si Si Si Si Si Si Si Si Si Si Si Si Si Si Si Si Si Si Si Si Si Si Si Si Si Si Si Si Si Si Si Si Si Si Si Si Si Si Si Si Si Si Si Si Si Si Si Si Si Si Si Si Si Si Si Si Si Si Si Si Si Si Si Si Si Si Si Si Si Si Si Si Cu", "lowest_form_A": [[7.51, 2.23, 22.85], [1.81, 0.6, 24.09], [5.7, 0.65, 24.14], [9.39, 8.46, 22.85], [3.69, 6.83, 24.09], [7.58, 6.89, 24.14], [5.77, 3.02, 0.04], [1.75, 3.0, 0.04], [3.74, 4.72, 1.1], [7.53, 4.78, 1.14], [3.75, 0.21, 1.38], [7.53, 0.15, 1.49], [1.9, 6.19, 22.57], [3.75, 0.09, 22.69], [7.52, 4.69, 23.04], [3.75, 4.53, 23.04], [7.65, 9.26, 0.04], [3.63, 9.23, 0.04], [5.62, 10.95, 1.1], [9.41, 11.02, 1.14], [5.63, 6.44, 1.38], [9.41, 6.39, 1.49], [3.78, 12.42, 22.57], [5.63, 6.33, 22.69], [9.4, 10.92, 23.04], [5.63, 10.76, 23.04], [5.64, 4.11, 2.04], [1.87, 4.05, 2.06], [3.76, 1.2, 3.46], [7.51, 1.21, 3.49], [3.76, 4.62, 5.27], [7.52, 4.63, 5.3], [1.88, 1.74, 6.73], [5.62, 1.75, 6.79], [5.63, 5.16, 8.53], [1.87, 5.16, 8.54], [7.52, 2.32, 10.0], [3.69, 2.28, 10.04], [1.87, 4.01, 10.8], [7.59, 5.61, 12.01], [3.7, 5.62, 12.06], [3.63, 2.12, 14.06], [7.49, 2.19, 14.13], [5.62, 5.01, 15.5], [1.88, 5.04, 15.56], [5.61, 1.62, 17.3], [1.88, 1.61, 17.36], [7.52, 4.5, 18.78], [3.76, 4.48, 18.84], [3.76, 1.06, 20.59], [7.51, 1.07, 20.58], [1.85, 3.91, 22.08], [5.66, 3.96, 22.09], [7.52, 10.34, 2.04], [3.75, 10.28, 2.06], [5.64, 7.44, 3.46], [9.39, 7.44, 3.49], [5.64, 10.86, 5.28], [9.39, 10.86, 5.29], [3.76, 7.97, 6.74], [7.53, 7.98, 6.79], [7.51, 11.41, 8.56], [3.8, 11.41, 8.58], [9.46, 8.55, 10.04], [5.63, 8.45, 10.01], [3.74, 10.18, 10.77], [9.46, 11.89, 12.01], [5.6, 11.6, 12.05], [5.67, 8.3, 14.12], [9.51, 8.42, 14.06], [7.51, 11.27, 15.48], [3.79, 11.27, 15.52], [7.54, 7.85, 17.29], [3.76, 7.84, 17.33], [9.39, 10.73, 18.79], [5.64, 10.72, 18.83], [5.64, 7.29, 20.58], [9.39, 7.3, 20.59], [3.73, 10.14, 22.08], [7.54, 10.19, 22.09], [5.64, 1.8, 2.29], [1.88, 1.77, 2.3], [3.77, 3.49, 3.29], [7.51, 3.49, 3.31], [1.87, 5.18, 4.07], [5.64, 5.19, 4.07], [1.88, 0.64, 4.74], [5.63, 0.65, 4.76], [3.76, 2.32, 5.56], [7.5, 2.32, 5.57], [1.88, 4.04, 6.47], [5.63, 4.05, 6.46], [3.74, 5.72, 7.28], [7.54, 5.73, 7.3], [7.51, 1.18, 7.96], [3.73, 1.18, 8.0], [1.88, 2.83, 8.73], [5.59, 2.88, 8.77], [7.46, 4.63, 9.71], [3.82, 4.59, 9.73], [7.47, 0.05, 10.52], [5.65, 6.12, 10.64], [5.6, 1.69, 10.95], [3.64, 3.25, 12.1], [7.59, 3.23, 12.11], [5.58, 1.52, 13.19], [5.66, 6.01, 13.43], [1.85, 6.1, 13.56], [3.73, 4.45, 14.33], [7.54, 4.51, 14.32], [5.56, 2.74, 15.32], [1.88, 2.75, 15.36], [7.51, 1.06, 16.12], [3.72, 1.05, 16.1], [7.52, 5.59, 16.76], [3.76, 5.58, 16.81], [5.63, 3.92, 17.61], [1.88, 3.92, 17.62], [7.51, 2.19, 18.49], [3.76, 2.18, 18.52], [5.64, 0.51, 19.31], [1.87, 0.5, 19.34], [1.87, 5.05, 20.02], [5.65, 5.05, 20.03], [7.51, 3.39, 20.74], [3.76, 3.35, 20.82], [1.95, 1.62, 21.76], [5.56, 1.65, 21.78], [7.52, 8.03, 2.3], [3.76, 8.0, 2.3], [5.65, 9.72, 3.29], [9.38, 9.73, 3.31], [3.76, 11.42, 4.06], [7.52, 11.42, 4.07], [3.76, 6.88, 4.74], [7.51, 6.89, 4.76], [5.65, 8.55, 5.56], [9.39, 8.55, 5.57], [3.76, 10.29, 6.47], [7.51, 10.29, 6.48], [5.64, 11.96, 7.28], [9.39, 11.96, 7.3], [9.42, 7.41, 8.0], [5.63, 7.4, 7.95], [3.77, 9.07, 8.7], [7.55, 9.11, 8.78], [9.3, 10.87, 9.76], [5.73, 10.78, 9.76], [9.56, 6.3, 10.65], [7.41, 12.44, 10.69], [3.75, 7.77, 10.95], [7.56, 7.87, 10.94], [5.59, 9.35, 12.11], [9.49, 9.52, 12.1], [7.59, 7.72, 13.18], [3.74, 7.7, 13.23], [7.42, 12.3, 13.39], [3.88, 12.36, 13.49], [5.65, 10.64, 14.31], [9.39, 10.73, 14.31], [7.57, 8.98, 15.31], [3.78, 8.99, 15.35], [9.43, 7.28, 16.08], [5.64, 7.26, 16.14], [9.38, 11.83, 16.78], [5.65, 11.82, 16.8], [7.51, 10.16, 17.6], [3.77, 10.15, 17.61], [9.4, 8.42, 18.5], [5.66, 8.41, 18.5], [7.53, 6.75, 19.3], [3.75, 6.74, 19.32], [3.75, 11.28, 20.02], [7.52, 11.28, 20.03], [9.39, 9.62, 20.75], [5.64, 9.58, 20.81], [3.83, 7.86, 21.75], [7.44, 7.88, 21.78], [1.86, 1.63, 11.97]], "top_of_the_easiest_route_A": [[7.51, 2.23, 22.85], [1.81, 0.6, 24.09], [5.7, 0.65, 24.14], [9.39, 8.46, 22.85], [3.69, 6.83, 24.09], [7.58, 6.89, 24.14], [5.77, 3.02, 0.04], [1.75, 3.0, 0.04], [3.74, 4.72, 1.1], [7.53, 4.78, 1.14], [3.75, 0.21, 1.38], [7.53, 0.15, 1.49], [1.9, 6.19, 22.57], [3.75, 0.09, 22.69], [7.52, 4.69, 23.04], [3.75, 4.53, 23.04], [7.65, 9.26, 0.04], [3.63, 9.23, 0.04], [5.62, 10.95, 1.1], [9.41, 11.02, 1.14], [5.63, 6.44, 1.38], [9.41, 6.39, 1.49], [3.78, 12.42, 22.57], [5.63, 6.33, 22.69], [9.4, 10.92, 23.04], [5.63, 10.76, 23.04], [5.64, 4.11, 2.04], [1.87, 4.04, 2.06], [3.77, 1.2, 3.46], [7.52, 1.2, 3.49], [3.77, 4.61, 5.3], [7.51, 4.62, 5.29], [1.86, 1.71, 6.73], [5.68, 1.72, 6.76], [5.67, 5.08, 8.64], [1.87, 5.13, 8.52], [5.9, 2.98, 10.82], [3.67, 2.27, 9.94], [1.89, 3.96, 10.78], [7.66, 5.78, 12.07], [3.69, 5.72, 12.06], [3.83, 2.18, 14.01], [7.51, 2.22, 14.12], [5.63, 5.07, 15.5], [1.9, 5.06, 15.54], [5.64, 1.64, 17.32], [1.91, 1.64, 17.31], [7.51, 4.51, 18.8], [3.76, 4.5, 18.84], [3.76, 1.06, 20.58], [7.52, 1.08, 20.58], [1.85, 3.91, 22.08], [5.66, 3.96, 22.09], [7.52, 10.34, 2.04], [3.75, 10.28, 2.06], [5.63, 7.43, 3.48], [9.39, 7.43, 3.49], [5.63, 10.84, 5.28], [9.39, 10.84, 5.27], [3.73, 7.96, 6.82], [7.49, 7.96, 6.79], [7.53, 11.41, 8.54], [3.72, 11.38, 8.56], [9.39, 8.6, 9.99], [5.58, 8.52, 10.02], [3.78, 10.22, 10.79], [9.4, 11.79, 12.13], [5.57, 11.88, 12.08], [5.61, 8.43, 14.09], [9.43, 8.46, 14.18], [7.51, 11.31, 15.53], [3.76, 11.28, 15.58], [7.51, 7.87, 17.33], [3.76, 7.85, 17.33], [9.4, 10.74, 18.79], [5.64, 10.73, 18.85], [5.64, 7.3, 20.59], [9.4, 7.31, 20.58], [3.73, 10.14, 22.08], [7.54, 10.2, 22.09], [5.64, 1.8, 2.3], [1.88, 1.76, 2.3], [3.77, 3.49, 3.3], [7.51, 3.48, 3.3], [1.89, 5.17, 4.07], [5.64, 5.18, 4.08], [1.88, 0.63, 4.72], [5.64, 0.63, 4.75], [3.77, 2.29, 5.56], [7.53, 2.31, 5.56], [1.87, 4.04, 6.47], [5.64, 4.04, 6.49], [3.77, 5.68, 7.32], [7.51, 5.7, 7.31], [7.52, 1.13, 8.06], [3.73, 1.16, 7.94], [1.87, 2.83, 8.68], [5.52, 2.76, 8.68], [7.41, 4.6, 9.95], [3.79, 4.66, 9.81], [9.18, 1.6, 10.79], [5.62, 6.24, 10.67], [1.87, 1.59, 10.95], [3.89, 3.31, 12.02], [7.64, 3.37, 12.16], [5.73, 1.64, 12.68], [1.89, 1.53, 13.21], [5.64, 6.11, 13.45], [1.83, 6.14, 13.5], [3.76, 4.5, 14.29], [7.52, 4.52, 14.36], [5.64, 2.76, 15.29], [1.95, 2.79, 15.34], [7.51, 1.08, 16.09], [3.79, 1.09, 16.06], [7.5, 5.62, 16.8], [3.77, 5.6, 16.8], [5.63, 3.94, 17.59], [1.89, 3.94, 17.61], [7.52, 2.2, 18.5], [3.77, 2.2, 18.51], [5.65, 0.52, 19.31], [1.88, 0.52, 19.31], [1.88, 5.06, 20.03], [5.65, 5.06, 20.03], [7.51, 3.39, 20.75], [3.77, 3.36, 20.81], [1.95, 1.63, 21.76], [5.56, 1.65, 21.78], [7.51, 8.03, 2.3], [3.76, 8.0, 2.3], [5.64, 9.72, 3.29], [9.38, 9.71, 3.3], [3.75, 11.41, 4.06], [7.51, 11.42, 4.07], [3.76, 6.87, 4.77], [7.5, 6.88, 4.76], [5.62, 8.54, 5.58], [9.37, 8.53, 5.56], [3.76, 10.28, 6.45], [7.51, 10.27, 6.46], [5.61, 11.93, 7.29], [9.4, 11.93, 7.26], [9.38, 7.41, 7.97], [5.64, 7.36, 8.01], [3.84, 9.13, 8.69], [7.49, 9.13, 8.75], [9.36, 10.98, 9.82], [5.75, 10.87, 9.77], [9.38, 6.32, 10.52], [7.57, 12.46, 10.66], [7.51, 7.99, 10.97], [5.54, 9.5, 12.12], [9.46, 9.48, 12.13], [7.55, 7.83, 13.21], [3.72, 7.78, 13.15], [7.57, 12.35, 13.46], [3.78, 12.39, 13.61], [5.65, 10.75, 14.35], [9.4, 10.76, 14.35], [7.51, 9.03, 15.36], [3.75, 9.01, 15.36], [9.41, 7.3, 16.14], [5.63, 7.32, 16.11], [9.4, 11.85, 16.78], [5.65, 11.84, 16.82], [7.52, 10.18, 17.63], [3.77, 10.16, 17.64], [9.41, 8.43, 18.5], [5.64, 8.43, 18.52], [7.52, 6.76, 19.32], [3.75, 6.75, 19.33], [3.75, 11.29, 20.03], [7.53, 11.29, 20.03], [9.39, 9.63, 20.75], [5.65, 9.59, 20.82], [3.83, 7.86, 21.76], [7.44, 7.88, 21.78], [7.19, 0.48, 10.45]]}, "notes_on_the_results": {"doubts": ["For Cu in place of Si, with one Si vacancy, at the boundary: its route along [1-10] passes a form with an atom on another element's site, and such routes weren't sought systematically.", "For Cu in place of Si, with one Si vacancy, in the perfect crystal: its route in any direction passes a form with an atom on another element's site, and such routes weren't sought systematically.", "For Cu in place of Si, with one Si vacancy, in the perfect crystal: the final single point at its highest point in any direction is magnetic, which lowers it by 0.06 eV in r²SCAN, and it wasn't relaxed in that state."]}, "run_times": ["search for forms and paths on the learned potential PET-MAD, 2 runs (95 to 179 atoms): 45 to 13,674 s each on 16 vCPUs (AMD EPYC, AMD EPYC 9755).", "r²SCAN relaxations of forms, paths and saddles in the DFT code, 27 runs (95 to 179 atoms): 13 to 154 s each on one H100.", "force constants on the learned potential PET-MAD, from which DFT's optimiser starts, 23 runs (95 to 179 atoms): 30 to 380 s each on 8 vCPUs (AMD EPYC, AMD EPYC 9755, Intel Xeon).", "search for forms and paths on the learned potential PET-MAD, 18 runs (95 to 179 atoms): 2 to 2,749 s each on 8 vCPUs (AMD EPYC, AMD EPYC 9755, Intel Xeon).", "r²SCAN single point, with a search for lower electronic states, in the DFT code, 13 runs (95 to 180 atoms): 36 to 100 s each on one H100.", "PBEsol stresses of the perfect crystal, for its lattice, in the DFT code (3 atoms): 6 s on 16 vCPUs (AMD EPYC).", "PBEsol single point, with a search for lower electronic states, in the DFT code, 5 runs (179 to 180 atoms): 25 to 32 s each on one H100.", "RPBE stresses of the perfect crystal, for its lattice, in the DFT code (3 atoms): 6 s on 16 vCPUs (AMD EPYC).", "RPBE single point, with a search for lower electronic states, in the DFT code, 4 runs (179 atoms): 26 to 42 s each on one H100.", "RPBE single point, with a search for lower electronic states, in the DFT code (180 atoms): 26 s on one H200.", "r²SCAN relaxations of forms, paths and saddles in the DFT code, 8 runs (95 atoms): 143 to 1,157 s each on 8 vCPUs (AMD EPYC, AMD EPYC 9755, Intel Xeon).", "r²SCAN single point, with a search for lower electronic states, in the DFT code, 5 runs (95 to 96 atoms): 340 to 787 s each on 8 vCPUs (AMD EPYC, AMD EPYC 9755).", "r²SCAN single point, with a search for lower electronic states, in the DFT code, in which at least one calculation stopped for want of memory (95 atoms): 882 s on 8 vCPUs (AMD EPYC 9755).", "PBEsol single point, with a search for lower electronic states, in the DFT code, 4 runs (95 to 96 atoms): 149 to 309 s each on 8 vCPUs (AMD EPYC, AMD EPYC 9755).", "RPBE single point, with a search for lower electronic states, in the DFT code, 4 runs (95 to 96 atoms): 137 to 431 s each on 8 vCPUs (AMD EPYC, AMD EPYC 9755)."]}